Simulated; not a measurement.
{"series": "Adsorption of the compounds MCl4 on β-Si₃N₄(0001) with 6.0 NH₂ and 6.0 NH per nm²", "what_changes": "the central atom M", "about": "These values are gathered from the members' own records, and the series may have further members that aren't given here. A pair of members is compared in the methods that have both. The methods disagree on it if two put it in opposite orders, each by more than any stated margin, and it's otherwise too close to tell if one is within that margin. Signs are counted likewise. A percentage is null where the mean size is within the margin. Agreement between methods doesn't show that they're right.", "quantities": [{"quantity": "adsorption energy, in eV", "methods_and_checks": ["Plane-wave PAW DFT, with one adsorbate in a periodic slab's cell. A learned potential proposed the poses, r²SCAN+rVV10 relaxed the best, and the other functionals took its lowest structure, which they relaxed again on metals and left as it was elsewhere, so another form may be lower in them. Each value is for the lowest structure found in which the adsorbate stays whole, counted from the clean slab and the free adsorbate, and is negative for binding. A member that reacted in every start, or in effect in its lowest structure, is missing. Reactions weren't searched for and no barrier was calculated, so a member with no remark on a lower product may be only metastable too. Members can also differ in their cell, as each one's coverage shows, and unlike surfaces in their slab's thickness and in how fully they're ended."], "members": [{"member": "SiCl4", "note": "0.7 per nm²; Si bonded to the surface's N at 1.72 Å, hydrogen-bonded, with 1 N–H bond of the slab opened; its class is unchecked against measurements", "r²SCAN+rVV10": -0.6, "rev-vdW-DF2": -0.52, "RPBE-D3": -0.49, "HSE06-D3": -0.82, "ωB97M-V": -0.63}, {"member": "GeCl4", "note": "0.7 per nm²; Ge bonded to the surface's N at 1.82 Å, hydrogen-bonded, with 1 N–H bond of the slab opened; its class is unchecked against measurements", "r²SCAN+rVV10": -0.73, "rev-vdW-DF2": -0.64, "RPBE-D3": -0.59, "HSE06-D3": -0.91, "ωB97M-V": -0.66}, {"member": "ZrCl4", "note": "0.7 per nm²; Zr bonded to the surface's N at 2.00 Å, hydrogen-bonded, with 1 N–H bond of the slab opened; its class is unchecked against measurements", "r²SCAN+rVV10": -1.54, "rev-vdW-DF2": -1.35, "RPBE-D3": -1.41, "HSE06-D3": -1.81, "ωB97M-V": -1.58}, {"member": "SnCl4", "note": "0.7 per nm²; Sn bonded to the surface's N at 2.15 Å, hydrogen-bonded; its class is unchecked against measurements", "r²SCAN+rVV10": -1.17, "rev-vdW-DF2": -1.0, "RPBE-D3": -1.02, "HSE06-D3": -1.33, "ωB97M-V": -1.12}, {"member": "HfCl4", "note": "0.7 per nm²; Hf bonded to the surface's N at 1.99 Å, hydrogen-bonded, with 1 N–H bond of the slab opened; its class is unchecked against measurements", "r²SCAN+rVV10": -1.58, "rev-vdW-DF2": -1.38, "RPBE-D3": -1.43, "HSE06-D3": -1.84, "ωB97M-V": -1.6}], "agreement": {"margin": 0.05, "all methods": {"on_each_member's_sign": {"agree": 5, "disagree": 0}, "on_each_pair's_order": {"agree": 8, "disagree": 0, "too_close_to_tell": 2}}, "rev-vdW-DF2 against r²SCAN+rVV10": {"on_each_member's_sign": {"agree": 5, "disagree": 0}, "on_each_pair's_order": {"agree": 9, "disagree": 0, "too_close_to_tell": 1}, "mean_difference": 0.146, "mean_absolute_difference_as_percent_of_the_mean_size": 13.0, "mean_absolute_difference_in_changes_between_members_as_percent_of_their_mean_size": 12.3}, "RPBE-D3 against r²SCAN+rVV10": {"on_each_member's_sign": {"agree": 5, "disagree": 0}, "on_each_pair's_order": {"agree": 9, "disagree": 0, "too_close_to_tell": 1}, "mean_difference": 0.136, "mean_absolute_difference_as_percent_of_the_mean_size": 12.1, "mean_absolute_difference_in_changes_between_members_as_percent_of_their_mean_size": 3.6}, "HSE06-D3 against r²SCAN+rVV10": {"on_each_member's_sign": {"agree": 5, "disagree": 0}, "on_each_pair's_order": {"agree": 9, "disagree": 0, "too_close_to_tell": 1}, "mean_difference": -0.218, "mean_absolute_difference_as_percent_of_the_mean_size": 19.4, "mean_absolute_difference_in_changes_between_members_as_percent_of_their_mean_size": 10.8}, "ωB97M-V against r²SCAN+rVV10": {"on_each_member's_sign": {"agree": 5, "disagree": 0}, "on_each_pair's_order": {"agree": 8, "disagree": 0, "too_close_to_tell": 2}, "mean_difference": 0.006, "mean_absolute_difference_as_percent_of_the_mean_size": 3.7, "mean_absolute_difference_in_changes_between_members_as_percent_of_their_mean_size": 10.8}}}]}